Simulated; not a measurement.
{"formula": "BeAs2", "space_group": "C2/c", "property": "Seebeck coefficient against doping and temperature", "of": {"carriers": "holes"}, "method": {"name": "Boltzmann equation at a constant relaxation time, on HSE06's bands with spin–orbit coupling, as our own script fitted them to its levels and r²SCAN's", "program": "The DFT code and BoltzTraP2 26.3.1", "known_error": "In our tests on 16 doped crystals with gaps under 1 eV in r²SCAN, it missed 66 measured coefficients by 20 μV/K in the median, and nine in ten by under 70."}, "notes": ["BoltzTraP2 interpolated the bands from 478 k-points that symmetry leaves distinct, and misses further points near the edges by about 4 meV.", "Each mass is that of one parabolic band with as many holes and the same conductivity or Seebeck coefficient. Those are of the holes alone, and count the undoped crystal's own among them.", "The values without an axis are for grains of all orientations side by side. In so low a symmetry the axes are the conductivity's principal ones, which are found anew at each doping and temperature.", "While one sign of carrier conducts, the coefficient depends on how the relaxation time changes with energy, and not on its length. The second set of values has scattering in proportion to the density of states, which in doped crystals missed measurements by more, nearly always falling short, and sometimes had the wrong sign.", "Doping only moves the Fermi level in the static crystal's bands, which is crude at 10²¹ per cm³. Phonon drag and polarons are left out, and whether the crystal can be so doped or so heated isn't calculated."], "caution": "Some of these results are doubtful; see the notes after them.", "structure": {"cell": {"a": 10.694, "b": 10.692, "c": 8.369, "beta": 108.61}, "sites": [["Be", "8f", 0.0826, 0.1862, 0.0755], ["Be", "8f", 0.17, 0.4389, 0.4242], ["As", "4e", 0, 0.0746, 0.25], ["As", "4e", 0, 0.5503, 0.25], ["As", "8f", 0.0798, 0.3125, 0.5705], ["As", "8f", 0.1691, 0.0627, 0.9273], ["As", "8f", 0.2381, 0.3122, 0.2504]], "relaxed_in": "r²SCAN", "starting_structure": "a guess, made by putting other elements into another crystal's structure, and relaxing or resizing it with learned potentials"}, "values": {"net_doping_per_cm3": [1e+18, 1e+19, 1e+20, 1e+21], "seebeck_coefficient_microvolt_per_K": {"300 K": [350, 182, 84, 35], "600 K": [498, 310, 163, 66], "900 K": [521, 396, 224, 93]}, "seebeck_coefficient_with_scattering_by_density_of_states_microvolt_per_K": {"300 K": [254, 94, 21, 16], "600 K": [376, 190, 63, 32], "900 K": [440, 266, 110, 45]}, "seebeck_coefficient_by_axis_microvolt_per_K": {"best conducting": {"300 K": [347, 180, 84, 33], "600 K": [495, 306, 160, 64], "900 K": [505, 391, 220, 91]}, "second": {"300 K": [346, 181, 85, 34], "600 K": [497, 309, 162, 66], "900 K": [532, 395, 223, 93]}, "third": {"300 K": [360, 188, 84, 37], "600 K": [504, 315, 168, 69], "900 K": [530, 404, 232, 95]}}, "conductivity_over_relaxation_time_1e18_per_ohm_m_s": {"300 K": [0.096, 0.89, 7.2, 60], "600 K": [0.08, 0.78, 6.9, 59], "900 K": [0.078, 0.7, 6.6, 57]}, "conductivity_over_relaxation_time_by_axis_1e18_per_ohm_m_s": {"best conducting": {"300 K": [0.11, 1.0, 8.0, 63], "600 K": [0.089, 0.86, 7.6, 61], "900 K": [0.086, 0.77, 7.1, 59]}, "second": {"300 K": [0.1, 0.94, 7.6, 62], "600 K": [0.084, 0.82, 7.3, 61], "900 K": [0.081, 0.73, 6.9, 59]}, "third": {"300 K": [0.076, 0.73, 6.0, 57], "600 K": [0.066, 0.65, 5.9, 56], "900 K": [0.067, 0.6, 5.8, 54]}}, "undoped_seebeck_coefficient_microvolt_per_K": {"600 K": 32, "900 K": 16}, "undoped_seebeck_coefficient_with_scattering_by_density_of_states_microvolt_per_K": {"600 K": 593, "900 K": 356}, "undoped_seebeck_coefficient_by_axis_microvolt_per_K": {"best conducting": {"600 K": -59, "900 K": -62}, "second": {"600 K": 173, "900 K": 90}, "third": {"600 K": 8, "900 K": 45}}, "undoped_conductivity_over_relaxation_time_1e18_per_ohm_m_s": {"600 K": 0.0008, "900 K": 0.032}, "undoped_conductivity_over_relaxation_time_by_axis_1e18_per_ohm_m_s": {"best conducting": {"600 K": 0.00097, "900 K": 0.038}, "second": {"600 K": 0.00074, "900 K": 0.03}, "third": {"600 K": 0.00069, "900 K": 0.027}}, "undoped_carriers_of_each_sign_per_cm3": {"600 K": 5500000000000000.0, "900 K": 2.4e+17}, "fermi_level_below_the_valence_band_top_eV": {"300 K": [-0.03, 0.04, 0.17, 0.45], "600 K": [-0.14, -0.02, 0.14, 0.44], "900 K": [-0.28, -0.11, 0.1, 0.42]}, "conductivity_mass_in_electron_masses": {"300 K": [0.29, 0.32, 0.39, 0.47], "600 K": [0.35, 0.36, 0.41, 0.48], "900 K": [0.4, 0.4, 0.43, 0.49]}, "seebeck_mass_in_electron_masses": {"300 K": [0.33, 0.38, 0.63, 1.2], "600 K": [0.52, 0.55, 0.74, 1.1], "900 K": [0.71, 0.73, 0.85, 1.1]}, "highest_power_factor_over_relaxation_time_1e10_W_per_m_K2_s": {"300 K": 8.5, "600 K": 28, "900 K": 52}, "doping_at_that_power_factor_per_cm3": {"300 K": 5e+20, "600 K": 6e+20, "900 K": 7e+20}, "seebeck_coefficient_at_that_power_factor_microvolt_per_K": {"300 K": 52, "600 K": 89, "900 K": 116}, "with_a_coefficient_of_at_least_100_microvolt_per_K": {"highest_power_factor_over_relaxation_time_1e10_W_per_m_K2_s": {"300 K": 4.5, "600 K": 28}, "doping_at_that_power_factor_per_cm3": {"300 K": 6e+19, "600 K": 4e+20}, "seebeck_coefficient_at_that_power_factor_microvolt_per_K": {"300 K": 101, "600 K": 100}}, "gap_of_these_bands_eV": 0.92}, "ground_state": {"method": "r²SCAN", "program": "dft", "energy_above_hull_meV_per_atom": 0, "magnetic_order": "none"}, "notes_on_the_results": {"notes": ["The bands are r²SCAN's, corrected by a fit to HSE06's own levels at 36 k-points. Near the edges the fit misses a point that is left out of it by about 5 meV, on average.", "The bands have a gap of 0.92 eV, against a gap of 0.55 eV in r²SCAN with spin–orbit coupling.", "Within 0.3 eV of their top, the valence bands have maxima at Γ (one valley) and at Γ (one valley, 0.14 eV lower).", "The undoped crystal's own electrons and holes change the coefficient by 10 μV/K or more up to 10¹⁸ per cm³ at 900 K, and the second set's often at heavier doping and lower temperature too. Those values hang on the gap, and on giving electrons and holes the same relaxation time.", "The undoped values hang on the gap, and the coefficient above all on the assumption that electrons and holes have the same relaxation time. At 600 K they hold only for a perfect crystal, since a real one's defects can outnumber so few carriers. At 300 K the gap is too wide for the sums to give them.", "The highest power factor is sought among the dopings of 10¹⁷ to 10²¹ per cm³ that give the coefficient the carriers' own sign, and leave the Fermi level within 0.5 eV of the gap. At 300 and 600 K its coefficient is under 100 μV/K in size, so the carriers' own conduction of heat would leave a poor thermoelectric.", "The remaining notes are on the crystal's structure and ground state.", "At its size, the gap in r²SCAN is typically 20 to 40% too narrow, by our tests, and can be under half the real one."]}, "run_times": {"this_property": ["r²SCAN+SOC single point with band energies, 12 runs (24 atoms, 45 k-points): from 30 s (bands at 6 k-points) to 99 s (bands at 62 k-points) on 16 vCPUs (AMD EPYC), summing to 13 min.", "Gaussian-process model of a hybrid's correction to the bands, 3 runs: 2 s each on 4 vCPUs (Intel Xeon), summing to 6 s.", "HSE06+SOC single point with band energies, 5 runs (24 atoms, 12 k-points, bands at 6 k-points, light settings): 78 s to 2.2 min each on 32 vCPUs (AMD EPYC), summing to 9.9 min.", "BoltzTraP2, band interpolation and Boltzmann transport (24 atoms, 11 bands, 478 irreducible k-points): 13 s on 4 vCPUs (Intel Xeon).", "BoltzTraP2, band interpolation and search for valleys (24 atoms, 11 bands, 478 irreducible k-points): 13 s on 4 vCPUs (Intel Xeon).", "Together these used 8.7 vCPU-hours."]}}